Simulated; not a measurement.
{"formula": "CaSc5", "space_group": "Cm", "property": "plasma frequency and Fermi velocity", "method": {"name": "r²SCAN", "program": "The DFT code and BoltzTraP2 26.3.1", "known_error": "In our tests on 28 metals, its plasma frequencies missed the measured ones by 13% in the median and were mostly too high, most of all in the magnets Fe and FeSn, at 1.7 and 2.6 times the measured."}, "notes": ["BoltzTraP2 interpolated the bands from 481 irreducible k-points. The sums over the Fermi surface are at 300 K, without spin–orbit coupling. The plasma frequency is Drude's, unscreened. All electrons are taken to have one mean free path λ, which isn't calculated. Correlations that make electrons heavier are left out.", "These are the figures of the magnetic order that is given, and can change much with that order.", "The remaining notes are on the crystal's structure and ground state.", "r²SCAN can give a metal moments that are too large, or that the real one lacks, and can choose the wrong order."], "values": {"plasma_frequency_eV": 1.34, "rms_fermi_velocity_1e5_m_per_s": 1.56, "resistivity_times_mean_free_path_1e-16_ohm_m2": 46.3, "lowest_plasma_frequency_eV": 0.69, "highest_plasma_frequency_eV": 1.95, "resistivity_times_mean_free_path_along_best_axis_1e-16_ohm_m2": 22.9, "resistivity_times_mean_free_path_along_worst_axis_1e-16_ohm_m2": 139}, "structure": {"cell": {"a": 12.469, "b": 3.362, "c": 8.004, "beta": 105.39}, "sites": [["Ca", "2a", 0, 0, 0], ["Sc", "2a", 0.0571, 0, 0.601], ["Sc", "2a", 0.3255, 0, 0.6572], ["Sc", "2a", 0.3783, 0, 0.2891], ["Sc", "2a", 0.6689, 0, 0.3449], ["Sc", "2a", 0.7274, 0, 0.9351]], "relaxed_in": "r²SCAN", "starting_structure": "a guess, made by putting other elements into a known structure and scaling its cell"}, "ground_state": {"method": "r²SCAN", "program": "dft", "energy_above_hull_meV_per_atom": 104, "magnetic_order": "antiferromagnetic"}, "notes_on_the_results": {"notes": ["The plasma frequency is 1.95 eV along b, 1.05 at 23° from the normal to the ab plane and 0.69 at 5° from [10−1], with a root mean square of 1.34. On their own k-mesh, these sums have 0.76 states per eV and atom at the Fermi level.", "The resistivity times λ is 22.9 × 10⁻¹⁶ Ω m² along b, 71.5 at 22° from the normal to the ab plane and 139 at 6° from [10−1], with a harmonic mean of 46.3."]}, "run_times": {"this_property": ["r²SCAN single point with band energies, 5 runs (12 atoms, 320 k-points, spin-polarised): from 75 s (bands at 69 k-points) to 2.3 min (bands at 320 k-points) on 16 vCPUs, summing to 8.6 min.", "BoltzTraP2, band interpolation and Boltzmann transport, 3 runs (12 atoms): from 3 s (20 bands, 69 irreducible k-points) to 6 s (22 bands, 481 irreducible k-points) on 4 vCPUs (AMD EPYC), summing to 14 s.", "Together these used 2.3 vCPU-hours."]}}